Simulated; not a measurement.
{"formula": "CaAu2S2", "space_group": "I4_1/amd", "property": "Bader charges", "method": {"name": "r²SCAN, with Bader's analysis of the density", "program": "our DFT code", "known_error": "In our tests on over 100 crystals, our DFT code's and VASP's mean charges of an element differed by 0.01 e in the median, and by about 0.3 e at most, in perchlorates, where our DFT code's match a calculation with all the electrons."}, "notes": ["A Bader charge is not an oxidation state: in a salt it's usually smaller, and in an alloy it also counts how the atoms share the space.", "Our own script averages the atoms' charges, and gives any maximum of the density on a bond between two like atoms of a non-metal or metalloid to those atoms.", "The values leave out spin–orbit coupling.", "The remaining notes are on the crystal's structure and ground state.", "The gap in r²SCAN is typically 20 to 30% too narrow, by our tests.", "With spin–orbit coupling a gap in r²SCAN is usually too narrow, so it needn't be nearer the real one than the gap without."], "structure": {"origin_choice": 2, "cell": {"a": 6.012, "c": 12.358}, "sites": [["Ca", "4a", 0, 0.75, 0.125], ["Au", "8d", 0, 0, 0.5], ["S", "8e", 0, 0.25, 0.1069]], "relaxed_in": "r²SCAN", "starting_structure": "a guess, made by putting other elements into another crystal's structure, and relaxing or resizing it with learned potentials"}, "values": {"mean_charges_e": {"Ca": 1.57, "Au": 0.08, "S": -0.86}, "mean_basin_volumes_Å3": {"Ca": 14.1, "Au": 24.1, "S": 24.7}}, "ground_state": {"method": "r²SCAN", "program": "our DFT code", "energy_above_hull_meV_per_atom": 82, "magnetic_order": "none"}, "run_times": {"this_property": ["Our DFT code, r²SCAN single point with Bader charges (10 atoms, 200 k-points): 11 s on 4 vCPUs (AMD EPYC)."]}}